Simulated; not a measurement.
{"series": "Selective deposition: each precursor on a layer of BuSH [butanethiol] on Ru(0001), with a quarter layer of O in hcp hollows (2×2)", "what_changes": "the precursor", "about": "These values are gathered from the members' own records, and the series may have further members that aren't given here. A pair of members is compared in the methods that have both. The methods disagree on it if two put it in opposite orders, each by more than any stated margin, and it's otherwise too close to tell if one is within that margin. Signs are counted likewise. A percentage is null where the mean size is within the margin. Agreement between methods doesn't show that they're right.", "quantities": [{"quantity": "the whole precursor's adsorption energy on the full layer, in eV", "methods_and_checks": ["Plane-wave PAW DFT on slabs in the DFT code. Learned potentials proposed the structures, r²SCAN+rVV10 converged them, and any other method is a single point on those. Energies have no zero-point terms. Each member has the fastest of its searched reactions, by transition-state theory at 250 °C and 10 Pa, so the sort can change along the series. A product can fall back until its by-product leaves, or until a further step uses it up, which is assumed to take a second. An H atom that splits off an arriving molecule on a metal is assumed not to return. The layer is one packing in a small periodic cell, on an ideal slab, and a missing molecule repeats in every cell. A real layer has a range of gaps, and boundaries and dirt, and can spread aside to make room. A co-reactant can also change it, as by hydrolysing a silane's remaining ligands. So these numbers don't say whether a real film grows. No barrier in a layer has been checked against a measurement. Forty cases on layers were searched again, from another seed and with twice the effort. In r²SCAN+rVV10, 76 bound states moved by 0.06 eV on average (5% of the binding), and three were lower by 0.2 to 0.9 eV. 126 reactions' tops moved by 0.15 eV (13% of their mean distance from the gas's level): 12 were lower by 0.2 to 1.3 eV, and 14 higher by 0.2 to 1.0. So the fastest rate at 250 °C moved over a hundredfold on 17 of 75 faces. Both searches share their potentials and their rules for sites, and can miss the same path. These are calculated steps on ideal slabs, and no forecast of whether or where a film grows, even where the methods agree. A rule that we built on such steps called 22 of 50 published cases of selective deposition rightly (44%), where always saying “no selectivity” gets 25."], "members": [{"member": "Hf(NMe₂)₄ [tetrakis(dimethylamido)hafnium]", "r²SCAN+rVV10": -0.63, "rev-vdW-DF2": -0.53, "optB88-vdW": -0.82}, {"member": "HfCl₄ [hafnium tetrachloride]", "r²SCAN+rVV10": -0.36, "rev-vdW-DF2": -0.29, "optB88-vdW": -0.45}, {"member": "MoCl₅ [molybdenum pentachloride]", "note": "It's held by a transfer of charge, with no bond, and so this depends on its coverage.", "r²SCAN+rVV10": -1.41, "rev-vdW-DF2": -1.04, "optB88-vdW": -1.27}, {"member": "MoO₂Cl₂ [dichlorodioxomolybdenum]", "r²SCAN+rVV10": -0.61, "rev-vdW-DF2": -0.5, "optB88-vdW": -0.66}, {"member": "Ru(EtCp)₂ [bis(ethylcyclopentadienyl)ruthenium]", "r²SCAN+rVV10": -0.55, "rev-vdW-DF2": -0.45, "optB88-vdW": -0.66}, {"member": "Ru(tmm)(CO)₃ [tricarbonyl(trimethylenemethane)ruthenium]", "r²SCAN+rVV10": -0.44, "rev-vdW-DF2": -0.29, "optB88-vdW": -0.52}], "agreement": {"margin": 0.1, "all methods": {"on_each_member's_sign": {"agree": 6, "disagree": 0}, "on_each_pair's_order": {"agree": 11, "disagree": 0, "too_close_to_tell": 4}}, "rev-vdW-DF2 against r²SCAN+rVV10": {"on_each_member's_sign": {"agree": 6, "disagree": 0}, "on_each_pair's_order": {"agree": 11, "disagree": 0, "too_close_to_tell": 4}, "mean_difference": 0.15, "mean_absolute_difference_as_percent_of_the_mean_size": 22.5, "mean_absolute_difference_in_changes_between_members_as_percent_of_their_mean_size": 28.2}, "optB88-vdW against r²SCAN+rVV10": {"on_each_member's_sign": {"agree": 6, "disagree": 0}, "on_each_pair's_order": {"agree": 11, "disagree": 0, "too_close_to_tell": 4}, "mean_difference": -0.0633, "mean_absolute_difference_as_percent_of_the_mean_size": 16.5, "mean_absolute_difference_in_changes_between_members_as_percent_of_their_mean_size": 31.3}}}, {"quantity": "the energy of the fastest reaction's top on the full layer, from the reactants, in eV", "methods_and_checks": ["Plane-wave PAW DFT on slabs in the DFT code. Learned potentials proposed the structures, r²SCAN+rVV10 converged them, and any other method is a single point on those. Energies have no zero-point terms. Each member has the fastest of its searched reactions, by transition-state theory at 250 °C and 10 Pa, so the sort can change along the series. A product can fall back until its by-product leaves, or until a further step uses it up, which is assumed to take a second. An H atom that splits off an arriving molecule on a metal is assumed not to return. The layer is one packing in a small periodic cell, on an ideal slab, and a missing molecule repeats in every cell. A real layer has a range of gaps, and boundaries and dirt, and can spread aside to make room. A co-reactant can also change it, as by hydrolysing a silane's remaining ligands. So these numbers don't say whether a real film grows. No barrier in a layer has been checked against a measurement. Forty cases on layers were searched again, from another seed and with twice the effort. In r²SCAN+rVV10, 76 bound states moved by 0.06 eV on average (5% of the binding), and three were lower by 0.2 to 0.9 eV. 126 reactions' tops moved by 0.15 eV (13% of their mean distance from the gas's level): 12 were lower by 0.2 to 1.3 eV, and 14 higher by 0.2 to 1.0. So the fastest rate at 250 °C moved over a hundredfold on 17 of 75 faces. Both searches share their potentials and their rules for sites, and can miss the same path. These are calculated steps on ideal slabs, and no forecast of whether or where a film grows, even where the methods agree. A rule that we built on such steps called 22 of 50 published cases of selective deposition rightly (44%), where always saying “no selectivity” gets 25."], "members": [{"member": "Hf(NMe₂)₄ [tetrakis(dimethylamido)hafnium]", "note": "Hf(NMe₂)₄ → C₈H₂₃HfN₄* + H*, by C–H scission, on the face's metal atoms. Its top is a constrained structure, and no saddle.", "r²SCAN+rVV10": 3.33, "rev-vdW-DF2": 3.74, "optB88-vdW": 3.34}, {"member": "HfCl₄ [hafnium tetrachloride]", "note": "[C₄H₉S]* + HfCl₄ → Cl* + [C₄H₉S]HfCl₃, where the inhibitor's group is in square brackets. Its top is a constrained structure, and no saddle.", "r²SCAN+rVV10": 1.82, "rev-vdW-DF2": 2.35, "optB88-vdW": 2.24}, {"member": "MoCl₅ [molybdenum pentachloride]", "note": "[C₄H₉S]* + MoCl₅ → Cl* + [C₄H₉S]MoCl₄, where the inhibitor's group is in square brackets. Its top is a constrained structure, and no saddle.", "r²SCAN+rVV10": 0.91, "rev-vdW-DF2": 1.84, "optB88-vdW": 1.76}, {"member": "MoO₂Cl₂ [dichlorodioxomolybdenum]", "note": "[C₄H₉S]* + MoO₂Cl₂ → Cl* + [C₄H₉S]MoO₂Cl, where the inhibitor's group is in square brackets. Its top is a constrained structure, and no saddle.", "r²SCAN+rVV10": 1.45, "rev-vdW-DF2": 2.06, "optB88-vdW": 1.89}, {"member": "Ru(EtCp)₂ [bis(ethylcyclopentadienyl)ruthenium]", "note": "Ru(EtCp)₂ → C₁₄H₁₇Ru* + H*, by C–H scission, with the H going to the face's O. Its top is a constrained structure, and no saddle. Somewhere on its path inhibitors have moved across the face, with no barrier calculated for that.", "r²SCAN+rVV10": 4.35, "rev-vdW-DF2": 4.71, "optB88-vdW": 4.45}, {"member": "Ru(tmm)(CO)₃ [tricarbonyl(trimethylenemethane)ruthenium]", "note": "Ru(tmm)(CO)₃ → Ru(tmm)(CO)₂* + CO*. Its top is a constrained structure, and no saddle. Somewhere on its path inhibitors have moved across the face, with no barrier calculated for that.", "r²SCAN+rVV10": 4.97, "rev-vdW-DF2": 5.53, "optB88-vdW": 5.41}], "agreement": {"margin": 0.1, "all methods": {"on_each_member's_sign": {"agree": 6, "disagree": 0}, "on_each_pair's_order": {"agree": 15, "disagree": 0}}, "rev-vdW-DF2 against r²SCAN+rVV10": {"on_each_member's_sign": {"agree": 6, "disagree": 0}, "on_each_pair's_order": {"agree": 15, "disagree": 0}, "mean_difference": 0.567, "mean_absolute_difference_as_percent_of_the_mean_size": 20.2, "mean_absolute_difference_in_changes_between_members_as_percent_of_their_mean_size": 11.4}, "optB88-vdW against r²SCAN+rVV10": {"on_each_member's_sign": {"agree": 6, "disagree": 0}, "on_each_pair's_order": {"agree": 15, "disagree": 0}, "mean_difference": 0.377, "mean_absolute_difference_as_percent_of_the_mean_size": 13.4, "mean_absolute_difference_in_changes_between_members_as_percent_of_their_mean_size": 17.2}}}, {"quantity": "the whole precursor's adsorption energy on the layer with one molecule missing, in eV", "methods_and_checks": ["Plane-wave PAW DFT on slabs in the DFT code. Learned potentials proposed the structures, r²SCAN+rVV10 converged them, and any other method is a single point on those. Energies have no zero-point terms. Each member has the fastest of its searched reactions, by transition-state theory at 250 °C and 10 Pa, so the sort can change along the series. A product can fall back until its by-product leaves, or until a further step uses it up, which is assumed to take a second. An H atom that splits off an arriving molecule on a metal is assumed not to return. The layer is one packing in a small periodic cell, on an ideal slab, and a missing molecule repeats in every cell. A real layer has a range of gaps, and boundaries and dirt, and can spread aside to make room. A co-reactant can also change it, as by hydrolysing a silane's remaining ligands. So these numbers don't say whether a real film grows. No barrier in a layer has been checked against a measurement. Forty cases on layers were searched again, from another seed and with twice the effort. In r²SCAN+rVV10, 76 bound states moved by 0.06 eV on average (5% of the binding), and three were lower by 0.2 to 0.9 eV. 126 reactions' tops moved by 0.15 eV (13% of their mean distance from the gas's level): 12 were lower by 0.2 to 1.3 eV, and 14 higher by 0.2 to 1.0. So the fastest rate at 250 °C moved over a hundredfold on 17 of 75 faces. Both searches share their potentials and their rules for sites, and can miss the same path. These are calculated steps on ideal slabs, and no forecast of whether or where a film grows, even where the methods agree. A rule that we built on such steps called 22 of 50 published cases of selective deposition rightly (44%), where always saying “no selectivity” gets 25."], "members": [{"member": "Hf(NMe₂)₄ [tetrakis(dimethylamido)hafnium]", "r²SCAN+rVV10": -0.59, "rev-vdW-DF2": -0.47, "optB88-vdW": -0.77}, {"member": "HfCl₄ [hafnium tetrachloride]", "r²SCAN+rVV10": -0.36, "rev-vdW-DF2": -0.34, "optB88-vdW": -0.51}, {"member": "MoCl₅ [molybdenum pentachloride]", "note": "It's held by a transfer of charge, with no bond, and so this depends on its coverage.", "r²SCAN+rVV10": -1.66, "rev-vdW-DF2": -1.22, "optB88-vdW": -1.47}, {"member": "MoO₂Cl₂ [dichlorodioxomolybdenum]", "note": "It binds more strongly beyond a barrier to its entry.", "r²SCAN+rVV10": -0.64, "rev-vdW-DF2": -0.49, "optB88-vdW": -0.65}, {"member": "Ru(EtCp)₂ [bis(ethylcyclopentadienyl)ruthenium]", "r²SCAN+rVV10": -0.6, "rev-vdW-DF2": -0.55, "optB88-vdW": -0.82}, {"member": "Ru(tmm)(CO)₃ [tricarbonyl(trimethylenemethane)ruthenium]", "r²SCAN+rVV10": -0.47, "rev-vdW-DF2": -0.32, "optB88-vdW": -0.53}], "agreement": {"margin": 0.1, "all methods": {"on_each_member's_sign": {"agree": 6, "disagree": 0}, "on_each_pair's_order": {"agree": 11, "disagree": 0, "too_close_to_tell": 4}}, "rev-vdW-DF2 against r²SCAN+rVV10": {"on_each_member's_sign": {"agree": 6, "disagree": 0}, "on_each_pair's_order": {"agree": 11, "disagree": 0, "too_close_to_tell": 4}, "mean_difference": 0.155, "mean_absolute_difference_as_percent_of_the_mean_size": 21.5, "mean_absolute_difference_in_changes_between_members_as_percent_of_their_mean_size": 34.6}, "optB88-vdW against r²SCAN+rVV10": {"on_each_member's_sign": {"agree": 6, "disagree": 0}, "on_each_pair's_order": {"agree": 11, "disagree": 0, "too_close_to_tell": 4}, "mean_difference": -0.0717, "mean_absolute_difference_as_percent_of_the_mean_size": 18.7, "mean_absolute_difference_in_changes_between_members_as_percent_of_their_mean_size": 37.7}}}, {"quantity": "the energy of the fastest reaction's top on the layer with one molecule missing, from the reactants, in eV", "methods_and_checks": ["Plane-wave PAW DFT on slabs in the DFT code. Learned potentials proposed the structures, r²SCAN+rVV10 converged them, and any other method is a single point on those. Energies have no zero-point terms. Each member has the fastest of its searched reactions, by transition-state theory at 250 °C and 10 Pa, so the sort can change along the series. A product can fall back until its by-product leaves, or until a further step uses it up, which is assumed to take a second. An H atom that splits off an arriving molecule on a metal is assumed not to return. The layer is one packing in a small periodic cell, on an ideal slab, and a missing molecule repeats in every cell. A real layer has a range of gaps, and boundaries and dirt, and can spread aside to make room. A co-reactant can also change it, as by hydrolysing a silane's remaining ligands. So these numbers don't say whether a real film grows. No barrier in a layer has been checked against a measurement. Forty cases on layers were searched again, from another seed and with twice the effort. In r²SCAN+rVV10, 76 bound states moved by 0.06 eV on average (5% of the binding), and three were lower by 0.2 to 0.9 eV. 126 reactions' tops moved by 0.15 eV (13% of their mean distance from the gas's level): 12 were lower by 0.2 to 1.3 eV, and 14 higher by 0.2 to 1.0. So the fastest rate at 250 °C moved over a hundredfold on 17 of 75 faces. Both searches share their potentials and their rules for sites, and can miss the same path. These are calculated steps on ideal slabs, and no forecast of whether or where a film grows, even where the methods agree. A rule that we built on such steps called 22 of 50 published cases of selective deposition rightly (44%), where always saying “no selectivity” gets 25."], "members": [{"member": "Hf(NMe₂)₄ [tetrakis(dimethylamido)hafnium]", "note": "Hf(NMe₂)₄ → C₈H₂₃HfN₄* + H*, by C–H scission, on the face's metal atoms. Its product has a HfC₈H₂₃N₄ with no bond to the face or the layer. Whether that would stay wasn't calculated.", "r²SCAN+rVV10": 1.74, "rev-vdW-DF2": 2.02, "optB88-vdW": 1.52}, {"member": "HfCl₄ [hafnium tetrachloride]", "note": "HfCl₄ → HfCl₃* + Cl*. Its top is a constrained structure, and no saddle. Somewhere on its path inhibitors have moved across the face, with no barrier calculated for that.", "r²SCAN+rVV10": 0.28, "rev-vdW-DF2": 0.54, "optB88-vdW": 0.31}, {"member": "MoCl₅ [molybdenum pentachloride]", "note": "[C₄H₉S]* + MoCl₅ → Cl* + [C₄H₉S]MoCl₄*, where the inhibitor's group is in square brackets. Its top is a constrained structure, and no saddle.", "r²SCAN+rVV10": -0.8, "rev-vdW-DF2": 0.25, "optB88-vdW": 0.21}, {"member": "MoO₂Cl₂ [dichlorodioxomolybdenum]", "note": "[C₄H₉S]* + MoO₂Cl₂ → Cl* + [C₄H₉S]MoO₂Cl, where the inhibitor's group is in square brackets. Its top is a constrained structure, and no saddle.", "r²SCAN+rVV10": -0.14, "rev-vdW-DF2": 0.21, "optB88-vdW": -0.01}, {"member": "Ru(EtCp)₂ [bis(ethylcyclopentadienyl)ruthenium]", "note": "Ru(EtCp)₂ → C₁₄H₁₇Ru* + H*, by C–H scission, on the face's metal atoms.", "r²SCAN+rVV10": 1.04, "rev-vdW-DF2": 1.39, "optB88-vdW": 1.16}, {"member": "Ru(tmm)(CO)₃ [tricarbonyl(trimethylenemethane)ruthenium]", "note": "Ru(tmm)(CO)₃ → C₇H₅O₃Ru* + H*, by C–H scission, on the face's metal atoms. Somewhere on its path inhibitors have moved across the face, with no barrier calculated for that.", "r²SCAN+rVV10": 2.18, "rev-vdW-DF2": 2.46, "optB88-vdW": 2.3}], "agreement": {"margin": 0.1, "all methods": {"on_each_member's_sign": {"agree": 4, "disagree": 2}, "on_each_pair's_order": {"agree": 13, "disagree": 1, "too_close_to_tell": 1}}, "rev-vdW-DF2 against r²SCAN+rVV10": {"on_each_member's_sign": {"agree": 4, "disagree": 2}, "on_each_pair's_order": {"agree": 14, "disagree": 0, "too_close_to_tell": 1}, "mean_difference": 0.428, "mean_absolute_difference_as_percent_of_the_mean_size": 41.6, "mean_absolute_difference_in_changes_between_members_as_percent_of_their_mean_size": 19.9}, "optB88-vdW against r²SCAN+rVV10": {"on_each_member's_sign": {"agree": 4, "disagree": 1, "too_close_to_tell": 1}, "on_each_pair's_order": {"agree": 13, "disagree": 1, "too_close_to_tell": 1}, "mean_difference": 0.198, "mean_absolute_difference_as_percent_of_the_mean_size": 26.4, "mean_absolute_difference_in_changes_between_members_as_percent_of_their_mean_size": 30.3}}}]}